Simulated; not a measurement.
{"material": "R-3c AlF₃(01-12) on Pbcn ZnTa₂O₆(010)", "family": "junctions of semiconductors and insulators", "design": {"substrate": "ZnTa2O6", "film": "AlF3", "fit": 1}, "method": "Our DFT code. r²SCAN+rVV10 with PAW at 480 eV and a dipole correction, on two stoichiometric slabs that meet at one interface, in vacuum. A metal's slab is about 12 Å thick, and another's about 18 to 22 Å, or less in the densest crystals. The learned potential PET-MAD, with D3, thins the strained film, relaxes each slab's far face, and searches the placings of a few stored endings. It moves a magnetic metal, and some other magnets, only as a whole, and those thin as a usual metal does. For up to three pairs of endings, DFT then relaxes up to 6 Å on each side of the interface, with the rest of the film rigid, and the same atoms of each slab alone. The values are those of the pair with the highest work of separation less the cost of its two cuts, which is the potential's less what the bare slabs gain in DFT. Band edges are the unstrained bulk crystals' in HSE06, plus spin–orbit shifts from r²SCAN in VASP where an element is as heavy as Cu (in a magnet, only with Se, Br, Te or I). They are lined up by the atoms' potentials in each slab's middle, and followed to the interface along any field there. Where a metal's carriers enter r²SCAN's own bands, they are read just behind the relaxed atoms. The crystals were relaxed once beforehand in VASP's r²SCAN+rVV10, and PET-MAD ranked their faces.", "check_against_measurements": {"summary": "The valence offsets were compared with published measurements on 103 pairs, whatever face was measured, and the conduction offsets on 40, many of them derived from measured gaps. They were 0.91 and 0.93 eV off (root mean square). Half of the valence offsets were within 0.38 eV, but 19 missed by over 1 eV, and the worst by 3.9 eV. Sorted afterwards, those with a face that is said to be made neutral by a partly filled plane, or with a warning of a field, did no better than predicting no change, and those with a gap of over 6 eV were about 1.2 eV off. The work and the dipole are unchecked. About a fifth of the library was added after this comparison: most of its magnets, ordered alloys and semimetals, every crystal of over 24 atoms, and those with Pr, Nd or a noble gas.", "properties": {"valence offset": {"bar": "missed, with a mean error in a change of 0.92 eV, against a bar of 0.35 and 1.76 for predicting no change", "least_change_taken_as_resolved": "0.95 eV"}, "conduction offset": {"bar": "missed, with a mean error in a change of 0.70 eV, against a bar of 0.35 and 1.42 for predicting no change", "least_change_taken_as_resolved": "0.95 eV"}}}, "known_limit": "Our DFT code often warns that a k-mesh, which is shifted off Γ, lacks the crystal's symmetry. For 107 bulk crystals with that warning, the HSE06 gaps were within 0.1 eV of VASP's. Its effect on the slabs is untested.", "no_result": "The band edges of bulk ZnTa₂O₆ couldn't be calculated, so no DFT was run on the interface. The electrons did not reach self-consistency.", "run_times": ["r²SCAN+rVV10 potentials and edges of a bulk crystal in our DFT code, 2 runs (8 to 36 atoms): 9 to 16 s each on 16 vCPUs (AMD EPYC, Intel Xeon).", "HSE06 band edges of a bulk crystal in our DFT code (36 atoms): 21 s on 60 vCPUs (AMD EPYC).", "a step, with no result: 999 s on 16 vCPUs (AMD EPYC).", "HSE06 band edges of a bulk crystal in our DFT code (8 atoms): 10 s on 16 vCPUs (Intel Xeon).", "structure search with the learned potential PET-MAD and D3 (102 atoms): 369 s on 16 vCPUs (AMD EPYC)."]}